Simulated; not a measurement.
{"series": "Reactions at a model of an amino group (silicon nitride, as Si(NH2)4), at its Si–NH2: addition", "what_changes": "the molecule", "about": "These values are gathered from the members' own records, and the series may have further members that aren't given here. A pair of members is compared in the methods that have both. The methods disagree on it if two put it in opposite orders, each by more than any stated margin, and it's otherwise too close to tell if one is within that margin. Signs are counted likewise. A percentage is null where the mean size is within the margin. Agreement between methods doesn't show that they're right.", "quantities": [{"quantity": "the reaction's enthalpy at 298 K, in kJ/mol", "methods_and_checks": ["Single points in def2-TZVPD in PySCF, on ωB97X-D3(BJ) structures (or in a few cases ωB97X-V's) that the learned potential OrbMol-v2 proposed, with harmonic thermal terms. Each is one reaction of free molecules in the gas, which was listed by rule, and the pair may react faster in another way. Against measurements on small molecules, ωB97M-V missed three of our five marks. Its reaction enthalpies are off by 7 kJ/mol on average (8%) in 27 cases with no transition metal, which passed, and by 20 (24%) in 14 with one, which missed. Its 16 rates of abstraction are off threefold on average, which passed. Its 12 other rates are off twentyfold, and their changes between like cases by 106%, which missed. The worst are its only two of transition metals: Ti(NMe2)4 with NH3 is ten million times too slow, for no known reason, and Fe(CO)4 with H2, which changes spin, 20,000 times too fast. Its 20 activation energies are off by 7 kJ/mol (42%), which missed. In that order CCSD(T), which lacks that Ti case, is off by 6%, 16%, elevenfold, eightfold and 21%. Four more cases have no calculated rate. Nearly all the rates are of silanes and germanes, and none is of Mo, W, Ru, Rh or Ir, nor of an exchange between centres, a silylation, an addition to an oxo or a transfer of O. The second reactant is a small molecule that stands for one site of a surface, and its other groups only cap the bonds that would go on into the solid. It's free in the gas, so it lacks the solid's stiffness, crowding and neighbouring sites, and a cap that bends round and binds can set a value or a trend. Each molecule is taken as a monomer, though some dimerise, as many of Al's do. No site's model was checked against a measurement on a surface. So a small difference between two sites may be chance."], "members": [{"member": "MoO2Br2 + Si(NH2)4 → MoO(OSi(NH2)3)(NH2)Br2", "note": "In the product the new group has bent back and binds the metal again (Mo–N 2.50 Å, order 0.32), which lowers its enthalpy and entropy. A surface may not allow that, unless it's by a neighbouring group of the site itself. Its own record has other doubts.", "ωB97M-V": -82.1, "PW6B95-D3(BJ)": -84.5, "PBE0-D3(BJ)": -81.9, "r²SCAN-D4": -81.3}, {"member": "MoOF4 + Si(NH2)4 → Mo(OSi(NH2)3)(NH2)F4", "note": "Its own record has doubts.", "ωB97M-V": -30.2, "PW6B95-D3(BJ)": -42.2, "PBE0-D3(BJ)": -40.7, "r²SCAN-D4": -51.6}], "agreement": {"margin": 4.0, "all methods": {"on_each_member's_sign": {"agree": 2, "disagree": 0}, "on_each_pair's_order": {"agree": 1, "disagree": 0}}, "PW6B95-D3(BJ) against ωB97M-V": {"on_each_member's_sign": {"agree": 2, "disagree": 0}, "on_each_pair's_order": {"agree": 1, "disagree": 0}, "mean_difference": -7.2, "mean_absolute_difference_as_percent_of_the_mean_size": 12.8, "mean_absolute_difference_in_changes_between_members_as_percent_of_their_mean_size": 18.5}, "PBE0-D3(BJ) against ωB97M-V": {"on_each_member's_sign": {"agree": 2, "disagree": 0}, "on_each_pair's_order": {"agree": 1, "disagree": 0}, "mean_difference": -5.15, "mean_absolute_difference_as_percent_of_the_mean_size": 9.5, "mean_absolute_difference_in_changes_between_members_as_percent_of_their_mean_size": 20.6}, "r²SCAN-D4 against ωB97M-V": {"on_each_member's_sign": {"agree": 2, "disagree": 0}, "on_each_pair's_order": {"agree": 1, "disagree": 0}, "mean_difference": -10.3, "mean_absolute_difference_as_percent_of_the_mean_size": 19.8, "mean_absolute_difference_in_changes_between_members_as_percent_of_their_mean_size": 42.8}}}, {"quantity": "the enthalpy of the fastest path's highest saddle over the free reactants at 298 K, in kJ/mol", "methods_and_checks": ["Single points in def2-TZVPD in PySCF, on ωB97X-D3(BJ) structures (or in a few cases ωB97X-V's) that the learned potential OrbMol-v2 proposed, with harmonic thermal terms. Each is one reaction of free molecules in the gas, which was listed by rule, and the pair may react faster in another way. Against measurements on small molecules, ωB97M-V missed three of our five marks. Its reaction enthalpies are off by 7 kJ/mol on average (8%) in 27 cases with no transition metal, which passed, and by 20 (24%) in 14 with one, which missed. Its 16 rates of abstraction are off threefold on average, which passed. Its 12 other rates are off twentyfold, and their changes between like cases by 106%, which missed. The worst are its only two of transition metals: Ti(NMe2)4 with NH3 is ten million times too slow, for no known reason, and Fe(CO)4 with H2, which changes spin, 20,000 times too fast. Its 20 activation energies are off by 7 kJ/mol (42%), which missed. In that order CCSD(T), which lacks that Ti case, is off by 6%, 16%, elevenfold, eightfold and 21%. Four more cases have no calculated rate. Nearly all the rates are of silanes and germanes, and none is of Mo, W, Ru, Rh or Ir, nor of an exchange between centres, a silylation, an addition to an oxo or a transfer of O. The second reactant is a small molecule that stands for one site of a surface, and its other groups only cap the bonds that would go on into the solid. It's free in the gas, so it lacks the solid's stiffness, crowding and neighbouring sites, and a cap that bends round and binds can set a value or a trend. Each molecule is taken as a monomer, though some dimerise, as many of Al's do. No site's model was checked against a measurement on a surface. So a small difference between two sites may be chance."], "members": [{"member": "MoO2Br2 + Si(NH2)4 → MoO(OSi(NH2)3)(NH2)Br2", "note": "The highest saddle is also held by another of the model's groups (Mo–N 2.45 Å, order 0.37). Unless that is a neighbouring group of the site itself, a surface may not offer it, so the saddle may lie too low. Its own record has other doubts.", "ωB97M-V": -12.3, "PW6B95-D3(BJ)": -21.2, "PBE0-D3(BJ)": -15.1, "r²SCAN-D4": -15.4}, {"member": "MoOF4 + Si(NH2)4 → Mo(OSi(NH2)3)(NH2)F4", "note": "Its own record has doubts.", "ωB97M-V": 67.0, "PW6B95-D3(BJ)": 56.2, "PBE0-D3(BJ)": 60.0, "r²SCAN-D4": 47.5}], "agreement": {"margin": 4.0, "all methods": {"on_each_member's_sign": {"agree": 2, "disagree": 0}, "on_each_pair's_order": {"agree": 1, "disagree": 0}}, "PW6B95-D3(BJ) against ωB97M-V": {"on_each_member's_sign": {"agree": 2, "disagree": 0}, "on_each_pair's_order": {"agree": 1, "disagree": 0}, "mean_difference": -9.85, "mean_absolute_difference_as_percent_of_the_mean_size": 24.8, "mean_absolute_difference_in_changes_between_members_as_percent_of_their_mean_size": 2.4}, "PBE0-D3(BJ) against ωB97M-V": {"on_each_member's_sign": {"agree": 2, "disagree": 0}, "on_each_pair's_order": {"agree": 1, "disagree": 0}, "mean_difference": -4.9, "mean_absolute_difference_as_percent_of_the_mean_size": 12.4, "mean_absolute_difference_in_changes_between_members_as_percent_of_their_mean_size": 5.3}, "r²SCAN-D4 against ωB97M-V": {"on_each_member's_sign": {"agree": 2, "disagree": 0}, "on_each_pair's_order": {"agree": 1, "disagree": 0}, "mean_difference": -11.3, "mean_absolute_difference_as_percent_of_the_mean_size": 28.5, "mean_absolute_difference_in_changes_between_members_as_percent_of_their_mean_size": 20.7}}}]}